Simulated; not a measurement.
{"material": "I4₁/amd TiO₂(101) on Fd-3m Gd₂Sn₂O₇(110)", "family": "junctions of semiconductors and insulators", "design": {"substrate": "Gd2Sn2O7", "film": "TiO2 I4_1/amd", "fit": 1}, "method": "One abrupt interface between two stoichiometric slabs in vacuum, at 0 K, with the film strained to the substrate. Indices are on the axes of each space group's standard setting. Each crystal was relaxed beforehand in r²SCAN+rVV10 in VASP. The learned potential PET-MAD ranked its faces and endings, and with D3 chose the arrangement, and but for magnetic metals and some other magnets set the film's thinning and inner displacements and each slab's far face, which DFT holds as they are. r²SCAN+rVV10 in our DFT code (PAW, 480 eV, dipole correction) relaxed up to 6 Å on each side of the interface, and the same atoms of each slab alone, for up to three pairs of endings. The values are those of the pair with the highest work of separation less the cost of its two cuts, which is the potential's less what the bare slabs gain in DFT. Band edges are those of the unstrained bulk crystals in HSE06, plus any spin–orbit shift from r²SCAN in VASP, lined up by the atoms' potentials in each slab's middle, and followed to the interface along any field there.", "check_against_measurements": {"summary": "The valence offsets were compared with published measurements on 103 pairs, whatever face was measured, and the conduction offsets on 40, many of them derived from measured gaps. They were 0.91 and 0.93 eV off (root mean square). Half of the valence offsets were within 0.38 eV, but 19 missed by over 1 eV, and the worst by 3.9 eV. Sorted afterwards, those with a face that is said to be made neutral by a partly filled plane, or with a warning of a field, did no better than predicting no change, and those with a gap of over 6 eV were about 1.2 eV off. The work and the dipole are unchecked. About a fifth of the library was added after this comparison: most of its magnets, ordered alloys and semimetals, every crystal of over 24 atoms, and those with Pr, Nd or a noble gas.", "properties": {"valence offset": {"bar": "missed, with a mean error in a change of 0.92 eV, against a bar of 0.35 and 1.76 for predicting no change", "least_change_taken_as_resolved": "0.95 eV"}, "conduction offset": {"bar": "missed, with a mean error in a change of 0.70 eV, against a bar of 0.35 and 1.42 for predicting no change", "least_change_taken_as_resolved": "0.95 eV"}}}, "known_limit": "Where our DFT code holds a lanthanide's 4f shell in the core, it uses pslibrary's PAW files with an added f projector. That projector was set by agreement with VASP, so a repeat in VASP isn't wholly independent. Our DFT code often warns that a k-mesh, which is shifted off Γ, lacks the crystal's symmetry. For 107 bulk crystals with that warning, the HSE06 gaps were within 0.1 eV of VASP's. Its effect on the slabs is untested.", "warnings": ["The 4f electrons of Gd are held in the core, as for a trivalent atom, by pslibrary's PAW files with an added f projector that was set by agreement with VASP.", "Nothing tests how far the two crystals would react in time, or whether this interface could be grown. Other faces, endings or oxygen contents can give very different values."], "caution": "Some of these results are doubtful; see the notes after them.", "substrate": {"formula": "Gd2Sn2O7", "space_group": "Fd-3m", "lattice_lengths_A": [10.43, 10.43, 10.43], "face": "(110)", "cells_in_the_ending": 1, "outer_planes_before_relaxing": "GdSnO₂, O₂ at 0.6 Å, Gd₂Sn₂O₆ at 2.1 Å (the cut goes through a plane of Gd₂Sn₂O₄, and leaves it partly filled, with GdSnO₂)", "on_the_relaxed_bare_face": "each element's outermost atom lies at a depth of 0.0 Å for O, 0.3 Å for Sn and 0.3 Å for Gd", "hse06_gap_eV": 4.56, "r2scan_rvv10_gap_without_spin_orbit_coupling_eV": 3.6, "spin_orbit_coupling_included": true, "bare_ionisation_energy_eV": 7.09, "bare_electron_affinity_eV": 2.53}, "film": {"formula": "TiO2", "space_group": "I4_1/amd", "lattice_lengths_A": [3.785, 3.785, 9.516], "face": "(101)", "cells_in_the_ending": 1, "outer_planes_before_relaxing": "O, TiO at 0.8 Å, TiO at 1.5 Å, O at 2.3 Å", "on_the_relaxed_bare_face": "each element's outermost atom lies at a depth of 0.0 Å for O and 0.8 Å for Ti", "note": "The lattice lengths are the unstrained crystal's, and the bare levels the strained film's.", "hse06_gap_eV": 3.59, "r2scan_rvv10_gap_without_spin_orbit_coupling_eV": 2.48, "spin_orbit_coupling_included": false, "bare_ionisation_energy_eV": 8.49, "bare_electron_affinity_eV": 4.89}, "fit": "4 cells of TiO₂(101) on 1 of Gd₂Sn₂O₇(110), with [010] along [1-10], in 76.9 Å² and 254 atoms; the film is strained by +1.8% and −2.6% in the plane and +0.6% along its normal", "values": {"valence_offset_eV": -0.04, "conduction_offset_eV": -1.0, "work_of_separation_J_per_m2": 1.2, "shortest_distance_across_A": 1.93, "interface_dipole_eV": 1.36, "alignment": "between types I and II, as the two valence edges are nearly level"}, "standard_errors": {}, "definitions": {"valence_offset_eV": "The film's valence edge less the substrate's.", "conduction_offset_eV": "The film's conduction edge less the substrate's.", "work_of_separation_J_per_m2": "The energy to part the interface into two relaxed slabs, with the film still strained.", "shortest_distance_across_A": "The shortest distance between an atom of the substrate and one of the film.", "interface_dipole_eV": "How far joining raises the film's levels against the substrate's, from where a common vacuum level puts them."}, "search": ["the learned potential PET-MAD, with D3's dispersion, relaxed 32 placings, and has a work of separation of 1.24 J/m² for this one", "Gd₂Sn₂O₇ ends, before relaxing and in one cell of its face, in GdSnO₂, O₂ at 0.6 Å, Gd₂Sn₂O₆ at 2.1 Å (the cut goes through a plane of Gd₂Sn₂O₄, and leaves it partly filled, with GdSnO₂)", "TiO₂ ends, before relaxing and in one cell of its face, in O, TiO at 0.8 Å, TiO at 1.5 Å, O at 2.3 Å", "the potential has no spin, and was given Y in place of Gd"], "other_endings": [], "bonding": "shortest distance across 1.93 Å (Ti–O, the film's atom first); contacts within 1.17 times their covalent radii and 0.7 Å of both atoms' shortest: Ti–O 2.6 per nm² at 1.93 Å, O–Sn 1.3 per nm² at 2.11 Å, O–Gd 2.6 per nm² at 2.21–2.72 Å", "structure": {"cell_A": [[7.375, 0.0, 0.0], [0.0, 10.43, 0.0], [0.0, 0.0, 53.76]], "symbols": "O O Gd Sn O O Gd Gd Sn Sn O O O O O O O O O O Gd Gd Sn Sn O O O O Gd Gd Sn Sn O O O O O O O O O O Gd Gd Sn Sn O O O O Gd Gd Sn Sn O O O O O O O O O O Gd Gd Sn Sn O O O O Gd Gd Sn Sn O O O O O O O O O O Gd Gd Sn Sn O O O O Gd Gd Sn Sn O O O O O O O O Gd Sn O O O Ti O O Ti O O Ti O O Ti O O Ti O O Ti O O Ti O O Ti O O Ti O O Ti O O Ti O O Ti O O Ti O O Ti O O Ti O O Ti O O Ti O O Ti O O Ti O O Ti O O Ti O O Ti O O Ti O O Ti O O Ti O O Ti O O Ti O O Ti O O Ti O O Ti O O Ti O O Ti O O Ti O O Ti O O Ti O O Ti O O Ti O O Ti O O Ti O O Ti O O Ti O O Ti O O Ti O O Ti O O Ti O O Ti O O Ti O O Ti O", "substrate_atoms": 110, "positions_from_the_learned_potential_A": [[5.66, 2.61, 6.82], [1.72, 2.61, 6.82], [3.69, 3.91, 7.13], [7.37, 3.71, 7.08], [1.5, 5.18, 7.24], [5.88, 5.18, 7.25], [1.85, 1.31, 8.85], [5.52, 1.32, 8.85], [1.76, 6.42, 8.82], [5.62, 6.42, 8.82], [3.69, 2.79, 8.9], [7.37, 0.16, 8.94], [7.37, 7.39, 8.78], [3.69, 5.89, 8.48], [7.37, 2.98, 8.93], [3.69, 10.33, 8.77], [1.62, 5.19, 10.41], [2.15, 7.84, 10.23], [5.23, 7.84, 10.23], [5.76, 5.19, 10.41], [7.37, 9.18, 10.55], [3.69, 3.81, 10.8], [0.0, 3.9, 10.69], [3.69, 9.18, 10.51], [5.79, 2.62, 10.97], [5.26, 10.4, 10.97], [2.11, 10.4, 10.97], [1.59, 2.62, 10.97], [5.53, 6.52, 12.49], [1.84, 6.52, 12.49], [5.53, 1.3, 12.49], [1.84, 1.3, 12.49], [0.0, 7.82, 12.49], [3.69, 5.21, 12.49], [3.69, 2.21, 12.49], [0.0, 0.4, 12.49], [3.69, 8.22, 12.49], [0.0, 4.82, 12.49], [5.25, 0.0, 14.05], [5.81, 2.61, 14.05], [1.56, 2.61, 14.05], [2.12, 0.0, 14.05], [3.69, 3.91, 14.33], [0.0, 9.13, 14.33], [3.69, 9.13, 14.33], [0.0, 3.91, 14.33], [2.12, 7.82, 14.61], [1.56, 5.21, 14.61], [5.81, 5.21, 14.61], [5.25, 7.82, 14.61], [1.84, 1.3, 16.18], [5.53, 1.3, 16.18], [1.84, 6.52, 16.18], [5.53, 6.52, 16.18], [3.69, 2.61, 16.18], [0.0, 0.0, 16.18], [0.0, 7.43, 16.18], [3.69, 5.61, 16.18], [0.0, 3.0, 16.18], [3.69, 10.03, 16.18], [1.56, 5.21, 17.74], [2.12, 7.82, 17.74], [5.25, 7.82, 17.74], [5.81, 5.21, 17.74], [0.0, 9.13, 18.02], [3.69, 3.91, 18.02], [0.0, 3.91, 18.02], [3.69, 9.13, 18.02], [5.81, 2.61, 18.3], [5.25, 0.0, 18.3], [2.12, 0.0, 18.3], [1.56, 2.61, 18.3], [5.51, 6.57, 19.83], [1.86, 6.57, 19.83], [5.55, 1.28, 19.84], [1.83, 1.28, 19.84], [7.37, 7.82, 19.86], [3.69, 5.24, 19.79], [3.69, 2.2, 19.82], [7.37, 0.38, 19.82], [3.69, 8.25, 19.92], [0.0, 4.84, 19.86], [5.27, 0.0, 21.38], [5.81, 2.61, 21.37], [1.56, 2.61, 21.37], [2.11, 0.0, 21.38], [3.69, 3.77, 21.49], [0.0, 9.19, 21.78], [3.69, 9.21, 21.84], [0.0, 3.92, 21.68], [2.11, 7.89, 22.07], [1.67, 5.21, 21.9], [5.7, 5.21, 21.9], [5.27, 7.89, 22.06], [1.86, 1.32, 23.45], [5.52, 1.31, 23.45], [1.78, 6.48, 23.47], [5.6, 6.48, 23.47], [3.69, 2.81, 23.44], [0.0, 0.19, 23.37], [0.0, 7.4, 23.62], [3.69, 6.24, 24.04], [7.37, 3.01, 23.49], [3.69, 10.36, 23.55], [1.58, 5.05, 24.84], [5.8, 5.05, 24.83], [3.69, 4.1, 25.23], [0.0, 3.87, 25.33], [5.76, 2.52, 25.68], [1.61, 2.52, 25.68], [5.53, 3.84, 46.94], [5.53, 2.22, 46.1], [3.69, 1.66, 46.37], [5.53, 0.25, 45.5], [3.69, 10.22, 45.51], [5.53, 3.16, 44.59], [3.69, 0.17, 43.46], [5.54, 3.64, 42.68], [3.69, 3.19, 42.53], [5.53, 1.7, 42.01], [3.69, 1.29, 41.84], [5.53, 4.68, 41.11], [3.69, 1.64, 39.92], [3.69, 10.24, 39.19], [3.69, 4.61, 39.02], [5.53, 3.13, 38.47], [3.69, 2.71, 38.3], [3.69, 0.89, 37.57], [3.69, 3.06, 36.39], [3.69, 1.24, 35.66], [5.53, 0.82, 35.48], [5.53, 4.55, 34.93], [3.69, 4.14, 34.76], [3.69, 2.31, 34.03], [3.69, 4.49, 32.85], [3.69, 2.66, 32.12], [5.54, 2.25, 31.95], [3.69, 0.78, 31.37], [5.53, 0.31, 31.14], [3.69, 3.78, 30.53], [5.48, 0.67, 29.24], [3.68, 4.02, 28.63], [5.5, 3.54, 28.54], [3.69, 2.35, 27.4], [5.53, 1.73, 27.41], [5.52, 10.4, 26.89], [7.37, 9.05, 46.94], [0.0, 7.43, 46.1], [5.53, 6.88, 46.37], [0.0, 5.46, 45.5], [5.53, 5.01, 45.51], [0.0, 8.37, 44.59], [5.53, 5.38, 43.46], [0.0, 8.85, 42.68], [5.53, 8.4, 42.53], [0.0, 6.92, 42.01], [5.53, 6.5, 41.84], [0.0, 9.89, 41.11], [5.53, 6.85, 39.92], [5.53, 5.03, 39.19], [5.53, 9.83, 39.02], [0.0, 8.34, 38.47], [5.53, 7.93, 38.3], [5.53, 6.1, 37.57], [5.53, 8.28, 36.39], [5.53, 6.45, 35.66], [0.0, 6.04, 35.48], [0.0, 9.77, 34.93], [5.53, 9.35, 34.76], [5.53, 7.53, 34.03], [5.53, 9.7, 32.85], [5.53, 7.88, 32.12], [0.0, 7.44, 31.99], [5.54, 5.98, 31.43], [0.0, 5.58, 31.32], [5.54, 8.94, 30.49], [0.0, 5.95, 29.38], [5.54, 9.37, 28.42], [0.0, 8.79, 28.4], [5.54, 7.34, 27.54], [0.0, 6.84, 27.85], [7.37, 5.02, 27.09], [1.84, 3.84, 46.94], [1.84, 2.22, 46.1], [0.0, 1.66, 46.37], [1.84, 0.25, 45.5], [7.37, 10.22, 45.51], [1.85, 3.16, 44.59], [0.0, 0.17, 43.46], [1.85, 3.64, 42.68], [0.0, 3.19, 42.53], [1.85, 1.7, 42.01], [0.0, 1.29, 41.84], [1.85, 4.68, 41.11], [0.0, 1.64, 39.92], [0.0, 10.24, 39.19], [0.0, 4.61, 39.02], [1.85, 3.13, 38.47], [0.0, 2.71, 38.3], [0.0, 0.89, 37.57], [0.0, 3.06, 36.39], [0.0, 1.24, 35.66], [1.85, 0.82, 35.48], [1.85, 4.55, 34.93], [0.0, 4.14, 34.76], [0.0, 2.31, 34.03], [0.0, 4.49, 32.85], [0.0, 2.66, 32.12], [1.84, 2.25, 31.95], [0.0, 0.79, 31.33], [1.85, 0.31, 31.14], [0.0, 3.78, 30.54], [1.9, 0.67, 29.24], [7.37, 3.91, 28.66], [1.87, 3.54, 28.54], [7.37, 2.16, 27.8], [1.84, 1.72, 27.41], [1.85, 10.4, 26.89], [3.69, 9.05, 46.94], [3.69, 7.43, 46.1], [1.84, 6.88, 46.37], [3.69, 5.46, 45.5], [1.84, 5.01, 45.51], [3.69, 8.37, 44.59], [1.84, 5.38, 43.46], [3.69, 8.85, 42.68], [1.85, 8.4, 42.53], [3.69, 6.92, 42.01], [1.85, 6.5, 41.84], [3.69, 9.89, 41.11], [1.85, 6.85, 39.92], [1.85, 5.03, 39.19], [1.85, 9.83, 39.02], [3.69, 8.34, 38.47], [1.85, 7.93, 38.3], [1.85, 6.1, 37.57], [1.85, 8.28, 36.39], [1.85, 6.45, 35.66], [3.69, 6.04, 35.48], [3.69, 9.77, 34.93], [1.85, 9.35, 34.76], [1.85, 7.53, 34.03], [1.85, 9.7, 32.85], [1.85, 7.88, 32.12], [3.69, 7.45, 31.99], [1.84, 5.98, 31.43], [3.69, 5.57, 31.33], [1.84, 8.94, 30.49], [3.69, 5.97, 29.42], [1.84, 9.37, 28.43], [3.69, 8.82, 28.41], [1.84, 7.34, 27.54], [3.69, 6.9, 27.9], [3.69, 5.19, 27.11]], "relaxed_positions_A": [[5.66, 2.61, 6.82], [1.72, 2.61, 6.82], [3.69, 3.91, 7.13], [7.37, 3.71, 7.08], [1.5, 5.18, 7.24], [5.88, 5.18, 7.25], [1.85, 1.31, 8.85], [5.52, 1.32, 8.85], [1.76, 6.42, 8.82], [5.62, 6.42, 8.82], [3.69, 2.79, 8.9], [7.37, 0.16, 8.94], [7.37, 7.39, 8.78], [3.69, 5.89, 8.48], [7.37, 2.98, 8.93], [3.69, 10.33, 8.77], [1.62, 5.19, 10.41], [2.15, 7.84, 10.23], [5.23, 7.84, 10.23], [5.76, 5.19, 10.41], [7.37, 9.18, 10.55], [3.69, 3.81, 10.8], [0.0, 3.9, 10.69], [3.69, 9.18, 10.51], [5.79, 2.62, 10.97], [5.26, 10.4, 10.97], [2.11, 10.4, 10.97], [1.59, 2.62, 10.97], [5.53, 6.52, 12.49], [1.84, 6.52, 12.49], [5.53, 1.3, 12.49], [1.84, 1.3, 12.49], [0.0, 7.82, 12.49], [3.69, 5.21, 12.49], [3.69, 2.21, 12.49], [0.0, 0.4, 12.49], [3.69, 8.22, 12.49], [0.0, 4.82, 12.49], [5.25, 0.0, 14.05], [5.81, 2.61, 14.05], [1.56, 2.61, 14.05], [2.12, 0.0, 14.05], [3.69, 3.91, 14.33], [0.0, 9.13, 14.33], [3.69, 9.13, 14.33], [0.0, 3.91, 14.33], [2.12, 7.82, 14.61], [1.56, 5.21, 14.61], [5.81, 5.21, 14.61], [5.25, 7.82, 14.61], [1.84, 1.3, 16.18], [5.53, 1.3, 16.18], [1.84, 6.52, 16.18], [5.53, 6.52, 16.18], [3.69, 2.61, 16.18], [0.0, 0.0, 16.18], [0.0, 7.43, 16.18], [3.69, 5.61, 16.18], [0.0, 3.0, 16.18], [3.69, 10.03, 16.18], [1.56, 5.21, 17.74], [2.12, 7.82, 17.74], [5.25, 7.82, 17.74], [5.81, 5.21, 17.74], [0.0, 9.13, 18.02], [3.69, 3.91, 18.02], [0.0, 3.91, 18.02], [3.69, 9.13, 18.02], [5.81, 2.61, 18.3], [5.25, 0.0, 18.3], [2.12, 0.0, 18.3], [1.56, 2.61, 18.3], [5.52, 6.56, 19.85], [1.86, 6.56, 19.85], [5.55, 1.28, 19.85], [1.83, 1.28, 19.85], [7.38, 7.83, 19.88], [3.69, 5.24, 19.82], [3.69, 2.18, 19.84], [7.38, 0.39, 19.83], [3.69, 8.26, 19.92], [0.0, 4.82, 19.87], [5.27, -0.01, 21.4], [5.82, 2.59, 21.39], [1.56, 2.6, 21.39], [2.11, -0.01, 21.4], [3.69, 3.76, 21.53], [0.0, 9.17, 21.81], [3.69, 9.2, 21.84], [0.0, 3.9, 21.69], [2.12, 7.87, 22.07], [1.65, 5.2, 21.92], [5.73, 5.2, 21.92], [5.26, 7.87, 22.07], [1.86, 1.3, 23.52], [5.52, 1.3, 23.52], [1.78, 6.47, 23.47], [5.6, 6.47, 23.47], [3.69, 2.77, 23.49], [0.0, 0.15, 23.46], [0.0, 7.38, 23.6], [3.69, 6.18, 24.01], [7.38, 3.02, 23.52], [3.69, 10.3, 23.58], [1.57, 5.07, 24.86], [5.8, 5.07, 24.86], [3.69, 4.09, 25.29], [0.0, 3.89, 25.36], [5.77, 2.55, 25.73], [1.6, 2.55, 25.73], [5.53, 3.89, 46.98], [5.53, 2.27, 46.14], [3.69, 1.72, 46.41], [5.53, 0.3, 45.55], [3.68, 10.28, 45.56], [5.53, 3.21, 44.63], [3.69, 0.22, 43.51], [5.53, 3.69, 42.72], [3.69, 3.24, 42.57], [5.53, 1.76, 42.05], [3.69, 1.34, 41.88], [5.53, 4.73, 41.15], [3.69, 1.69, 39.97], [3.69, 10.3, 39.24], [3.69, 4.67, 39.07], [5.53, 3.18, 38.51], [3.69, 2.77, 38.34], [3.69, 0.94, 37.61], [3.69, 3.12, 36.43], [3.69, 1.29, 35.7], [5.53, 0.88, 35.53], [5.53, 4.61, 34.97], [3.69, 4.19, 34.8], [3.69, 2.37, 34.07], [3.69, 4.54, 32.89], [3.69, 2.72, 32.16], [5.53, 2.3, 31.98], [3.69, 0.83, 31.41], [5.53, 0.36, 31.19], [3.69, 3.82, 30.58], [5.47, 0.73, 29.27], [3.69, 4.07, 28.68], [5.51, 3.6, 28.57], [3.69, 2.4, 27.42], [5.53, 1.75, 27.47], [5.51, 10.44, 26.92], [7.37, 9.11, 46.98], [-0.0, 7.49, 46.14], [5.53, 6.93, 46.41], [-0.0, 5.52, 45.55], [5.53, 5.06, 45.56], [0.0, 8.43, 44.63], [5.53, 5.44, 43.51], [0.0, 8.91, 42.72], [5.53, 8.46, 42.57], [0.0, 6.97, 42.05], [5.53, 6.56, 41.88], [0.0, 9.95, 41.15], [5.53, 6.91, 39.97], [5.53, 5.08, 39.24], [5.53, 9.88, 39.07], [0.0, 8.4, 38.51], [5.53, 7.98, 38.34], [5.53, 6.16, 37.61], [5.53, 8.33, 36.43], [5.53, 6.51, 35.7], [0.0, 6.09, 35.53], [0.0, 9.82, 34.97], [5.53, 9.41, 34.8], [5.53, 7.58, 34.07], [5.53, 9.76, 32.89], [5.53, 7.93, 32.16], [0.0, 7.5, 32.02], [5.53, 6.03, 31.47], [0.0, 5.63, 31.36], [5.54, 8.99, 30.52], [0.0, 6.0, 29.41], [5.54, 9.41, 28.48], [0.0, 8.83, 28.42], [5.54, 7.39, 27.59], [0.0, 6.88, 27.88], [7.38, 5.06, 27.11], [1.84, 3.89, 46.98], [1.84, 2.27, 46.14], [-0.0, 1.72, 46.41], [1.84, 0.3, 45.55], [7.37, 10.28, 45.56], [1.84, 3.21, 44.63], [-0.0, 0.22, 43.51], [1.85, 3.69, 42.72], [0.0, 3.24, 42.57], [1.84, 1.76, 42.05], [0.0, 1.34, 41.88], [1.84, 4.73, 41.15], [0.0, 1.69, 39.97], [0.0, 10.3, 39.24], [0.0, 4.67, 39.07], [1.84, 3.18, 38.51], [0.0, 2.77, 38.34], [0.0, 0.94, 37.61], [0.0, 3.12, 36.43], [0.0, 1.29, 35.7], [1.84, 0.88, 35.53], [1.84, 4.61, 34.97], [0.0, 4.19, 34.8], [0.0, 2.37, 34.07], [0.0, 4.54, 32.89], [0.0, 2.72, 32.16], [1.84, 2.3, 31.98], [0.0, 0.84, 31.36], [1.85, 0.36, 31.19], [0.0, 3.83, 30.58], [1.9, 0.73, 29.27], [7.38, 3.96, 28.7], [1.87, 3.6, 28.57], [7.38, 2.2, 27.84], [1.84, 1.75, 27.47], [1.86, 10.44, 26.92], [3.68, 9.11, 46.98], [3.69, 7.49, 46.14], [1.84, 6.93, 46.41], [3.69, 5.52, 45.55], [1.84, 5.06, 45.56], [3.69, 8.43, 44.63], [1.84, 5.44, 43.51], [3.69, 8.91, 42.72], [1.84, 8.46, 42.57], [3.69, 6.97, 42.05], [1.84, 6.56, 41.88], [3.69, 9.95, 41.15], [1.84, 6.91, 39.97], [1.84, 5.08, 39.24], [1.84, 9.88, 39.07], [3.69, 8.4, 38.51], [1.84, 7.98, 38.34], [1.84, 6.16, 37.61], [1.84, 8.33, 36.43], [1.84, 6.51, 35.7], [3.69, 6.09, 35.53], [3.69, 9.82, 34.97], [1.84, 9.41, 34.8], [1.84, 7.58, 34.07], [1.84, 9.76, 32.89], [1.84, 7.93, 32.16], [3.69, 7.51, 32.02], [1.84, 6.03, 31.47], [3.69, 5.62, 31.37], [1.83, 8.99, 30.52], [3.69, 6.01, 29.46], [1.84, 9.41, 28.48], [3.69, 8.87, 28.45], [1.84, 7.39, 27.59], [3.69, 6.95, 27.94], [3.69, 5.26, 27.16]], "largest_force_eV_per_A": 0.024}, "notes_on_the_results": {"warnings": ["Gd₂Sn₂O₇'s bare levels, and so the dipole, are those of its partly filled plane, and may be far from a real surface's. So may the line-up, where the crystals hardly bond."]}, "run_times": ["structure search with the learned potential PET-MAD and D3 (254 atoms): 711 s on 16 vCPUs (AMD EPYC).", "r²SCAN+rVV10 potentials and edges of a bulk crystal in our DFT code (22 atoms): 8 s on 16 vCPUs (AMD EPYC).", "HSE06 band edges of a bulk crystal in our DFT code (22 atoms): 67 s on 60 vCPUs (AMD EPYC).", "r²SCAN+rVV10 potentials and edges of a bulk crystal in our DFT code (6 atoms): 7 s on 16 vCPUs (Intel Xeon).", "HSE06 band edges of a bulk crystal in our DFT code (6 atoms): 8 s on 16 vCPUs (AMD EPYC).", "r²SCAN+rVV10 relaxation of a slab in our DFT code, 4 runs (110 to 254 atoms): 518 to 4,646 s each on 16 vCPUs (AMD EPYC, Intel Xeon).", "r²SCAN+rVV10 single point of a slab in our DFT code, 2 runs (110 to 254 atoms): 127 to 2,550 s each on 16 vCPUs (AMD EPYC, Intel Xeon).", "r²SCAN+rVV10 relaxation of a slab in our DFT code (144 atoms): 151 s on 16 vCPUs (Intel Xeon).", "r²SCAN+rVV10 single point of a slab in our DFT code (144 atoms): 93 s on 16 vCPUs (Intel Xeon)."]}